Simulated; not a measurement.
{"formula": "Ba2AgGaS4", "space_group": "P2_1/c", "property": "effective masses", "method": {"name": "r²SCAN+rVV10 without spin–orbit coupling or phonons, as the bare bands' conductivity masses, averaged over each edge's carriers at 300 K", "program": "The DFT code and BoltzTraP2 26.3.1", "known_error": "In our tests against HSE06 with spin–orbit coupling, r²SCAN's mean masses were 8% off for the electrons of 12 semiconductors and 13% off for the holes of nine, which were mostly too light."}, "notes": ["A carrier's mass is the harmonic mean over directions.", "The distance to the next band is the least at one k-point, among the states within 0.1 eV of the edge.", "The remaining notes are on the crystal's structure and ground state.", "r²SCAN+rVV10 puts Cu's and Ag's filled d levels too high, so such a compound's gap is typically 0.6 to 1.1 eV too narrow, and can close."], "structure": {"cell": {"a": 8.274, "b": 7.074, "c": 14.535, "beta": 106.61}, "sites": [["Ag", "4e", 0.1867, 0.2253, 0.1222], ["Ba", "4e", 0.06, 0.209, 0.3739], ["Ba", "4e", 0.4422, 0.706, 0.1367], ["Ga", "4e", 0.3062, 0.731, 0.366], ["S", "4e", 0.1228, 0.7404, 0.9582], ["S", "4e", 0.2438, 0.5354, 0.7519], ["S", "4e", 0.2538, 0.0255, 0.7692], ["S", "4e", 0.418, 0.2397, 0.5446]], "relaxed_in": "r²SCAN+rVV10", "starting_structure": "a guess, made by putting other elements into another crystal's structure, and relaxing or resizing it with learned potentials"}, "values": {"electron_mass_mₑ": 0.52, "electron_masses_by_direction_mₑ": {"at 3° from a": 0.36, "at 3° from the normal to the ab plane": 0.61, "along b": 0.75}, "electron_density_of_states_mass_mₑ": 0.58, "effective_density_of_conduction_states_at_300_K_per_cm3": 1.1e+19, "conduction_bottom_at": "Γ", "distance_to_the_next_conduction_band_eV": 0.05, "hole_mass_mₑ": 1.1, "hole_masses_by_direction_mₑ": {"along b": 0.44, "at 8° from the normal to the ab plane": 2.8, "at 8° from a": 7.6}, "hole_density_of_states_mass_mₑ": 1.9, "effective_density_of_valence_states_at_300_K_per_cm3": 6.8e+19, "valence_top_at": "Γ", "distance_to_the_next_valence_band_eV": 0.0}, "ground_state": {"method": "r²SCAN+rVV10", "program": "dft", "energy_above_hull_meV_per_atom": 0, "magnetic_order": "none"}, "run_times": {"this_property": ["r²SCAN+rVV10 single point with band energies, 6 runs (32 atoms, 12 k-points): from 23 s (bands at 26 k-points) to 2.6 min (bands at 320 k-points) on 16 vCPUs (AMD EPYC), summing to 8.4 min.", "BoltzTraP2, band interpolation and Boltzmann transport (32 atoms, 10 bands, 475 irreducible k-points): 8 s on 4 vCPUs (AMD EPYC).", "Together these used 2.3 vCPU-hours."]}}